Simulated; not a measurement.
{"formula": "Sr5Ga2N4", "space_group": "Cmce", "property": "magnetic ground state among collinear orders", "method": {"name": "r²SCAN", "program": "dft", "known_error": "On metals with no moment on V to Ni or in an f shell in our tests, it told rightly whether a magnet has a net moment or is an antiferromagnet in 4 of 7, gave moments to 7 of 18 that have no magnetic order, and made weak magnets' moments several times too large. Its competing phases and elements may have used any of our builds. Put on one zero, their energies agreed within 0.13 meV per atom in nine of ten, but about one magnetic run in fifty ended in another state."}, "notes": ["The moments are spins alone, and a site's is that within a sphere whose radius is about 0.4 of its atom's shortest bond.", "A label such as Sr2 counts that element's sites, in the structure's order."], "caution": "Some of these results are doubtful; see the notes after them.", "values": {"magnetic_order": "antiferromagnetic", "kind_of_order_is_decided_in_this_method": true, "net_moment_μB_per_formula_unit": 0.0, "site_moments_μB": {"Sr2": [0.01, -0.01], "Sr3": [0.01, -0.01], "N2": [0.01, -0.01, 0.0]}, "list_of_orders": [{"order": "the ground state's order (spins opposed in half of the N2–Sr3 pairs at 2.65 Å, half of the N2–N2 pairs at 3.89 Å, all of the Sr2–Sr2 pairs at 5.24 Å and all of the Sr3–Sr3 pairs at 5.24 Å)", "energy_meV_per_magnetic_atom": -9.1}, {"order": "spins opposed in half of the N2–Sr3 pairs at 2.65 Å, all of the Sr2–Sr2 pairs at 5.24 Å and all of the Sr3–Sr3 pairs at 5.24 Å", "energy_meV_per_magnetic_atom": -6.2}, {"order": "parallel spins", "energy_meV_per_magnetic_atom": 0}]}, "structure": {"cell": {"a": 5.243, "b": 11.61, "c": 15.263}, "sites": [["Sr", "4a", 0, 0, 0], ["Sr", "8f", 0, 0.1087, 0.3269], ["Sr", "8f", 0, 0.2265, 0.5832], ["Ga", "8f", 0, 0.0937, 0.814], ["N", "8f", 0, 0.0711, 0.159], ["N", "8f", 0, 0.1942, 0.9155]], "relaxed_in": "r²SCAN", "starting_structure": "a guess, made by putting other elements into another crystal's structure, and relaxing or resizing it with learned potentials"}, "ground_state": {"method": "r²SCAN", "program": "dft", "energy_above_hull_meV_per_atom": 26}, "notes_on_the_results": {"notes": ["By their coarse meshes of k-points, the list's energies can be several meV off.", "Spins are opposed in half of the N2–Sr3 pairs at 2.65 Å and in none of the N2–Sr2 pairs at 2.66 Å. Each spin is spread over several atoms or lies between them. The spin density's absolute value adds up to 0.85 μB per formula unit, and the moments within atomic spheres, without their signs, to 0.07. The state that counts as parallel spins has a net moment of 0.78 μB per formula unit. DFT often gives a metal weak moments that the real one lacks, so this one's may not be real.", "This is the lowest state found from 14 collinear starts. The list's distances and energies, per magnetic atom, are from rougher runs with fewer k-points, on the structure relaxed from parallel spins. With the two compared states relaxed and with the full k-points, this state lies 8.5 meV per magnetic atom below parallel spins. Most of the moment lies outside the spheres of the atoms that count as magnetic, so these energies aren't couplings between those atoms' spins. The list leaves out the starts that lost their opposed spins, or that were compared only on other k-points, and some higher states. The atoms that count as magnetic here are 4/5 of the Sr and 1/4 of the N.", "The ground state's bands, in r²SCAN, touch or overlap only slightly, and that functional can close a real gap."]}}